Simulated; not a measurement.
{"material": "Pnna GeAsSe(001) on R-3c Ga₂O₃(01-12)", "family": "junctions of semiconductors and insulators", "design": {"substrate": "Ga2O3 R-3c", "film": "GeAsSe", "fit": 1}, "method": "One abrupt interface between two stoichiometric slabs in vacuum, at 0 K, with the film strained to the substrate. Indices are on the axes of each space group's standard setting. Each crystal was relaxed beforehand in r²SCAN+rVV10 in VASP. The learned potential PET-MAD ranked its faces and endings, and with D3 chose the arrangement, and but for magnetic metals and some other magnets set the film's thinning and inner displacements and each slab's far face, which DFT holds as they are. r²SCAN+rVV10 in our DFT code (PAW, 480 eV, dipole correction) relaxed up to 6 Å on each side of the interface, and the same atoms of each slab alone, for up to three pairs of endings. The values are those of the pair with the highest work of separation less the cost of its two cuts, which is the potential's less what the bare slabs gain in DFT. Band edges are those of the unstrained bulk crystals in HSE06, plus any spin–orbit shift from r²SCAN in VASP, lined up by the atoms' potentials in each slab's middle, and followed to the interface along any field there.", "check_against_measurements": {"summary": "The valence offsets were compared with published measurements on 103 pairs, whatever face was measured, and the conduction offsets on 40, many of them derived from measured gaps. They were 0.91 and 0.93 eV off (root mean square). Half of the valence offsets were within 0.38 eV, but 19 missed by over 1 eV, and the worst by 3.9 eV. Sorted afterwards, those with a face that is said to be made neutral by a partly filled plane, or with a warning of a field, did no better than predicting no change, and those with a gap of over 6 eV were about 1.2 eV off. The work and the dipole are unchecked. About a fifth of the library was added after this comparison: most of its magnets, ordered alloys and semimetals, every crystal of over 24 atoms, and those with Pr, Nd or a noble gas.", "properties": {"valence offset": {"bar": "missed, with a mean error in a change of 0.92 eV, against a bar of 0.35 and 1.76 for predicting no change", "least_change_taken_as_resolved": "0.95 eV"}, "conduction offset": {"bar": "missed, with a mean error in a change of 0.70 eV, against a bar of 0.35 and 1.42 for predicting no change", "least_change_taken_as_resolved": "0.95 eV"}}}, "known_limit": "Our DFT code often warns that a k-mesh, which is shifted off Γ, lacks the crystal's symmetry. For 107 bulk crystals with that warning, the HSE06 gaps were within 0.1 eV of VASP's. Its effect on the slabs is untested.", "warnings": ["Nothing tests how far the two crystals would react in time, or whether this interface could be grown. Other faces, endings or oxygen contents can give very different values."], "substrate": {"formula": "Ga2O3", "space_group": "R-3c", "lattice_lengths_A": [4.985, 4.985, 13.421], "face": "(01-12)", "cells_in_the_ending": 1, "outer_planes_before_relaxing": "O₂, Ga₂ at 0.3 Å, O₂ at 1.1 Å, Ga₂ at 1.9 Å", "on_the_relaxed_bare_face": "each element's outermost atom lies at a depth of 0.0 Å for O and 0.4 Å for Ga", "hse06_gap_eV": 4.63, "r2scan_rvv10_gap_without_spin_orbit_coupling_eV": 3.53, "spin_orbit_coupling_included": true, "bare_ionisation_energy_eV": 8.15, "bare_electron_affinity_eV": 3.52}, "film": {"formula": "GeAsSe", "space_group": "Pnna", "lattice_lengths_A": [5.091, 10.189, 11.843], "face": "(001)", "cells_in_the_ending": 1, "outer_planes_before_relaxing": "As₂Se₂, Ge₃ at 1.6 Å, Ge at 1.8 Å", "on_the_relaxed_bare_face": "each element's outermost atom lies at a depth of 0.0 Å for Se, 0.3 Å for As and 1.5 Å for Ge", "note": "The lattice lengths are the unstrained crystal's, and the bare levels the strained film's.", "hse06_gap_eV": 2.28, "r2scan_rvv10_gap_without_spin_orbit_coupling_eV": 1.83, "spin_orbit_coupling_included": true, "bare_ionisation_energy_eV": 6.07, "bare_electron_affinity_eV": 3.79}, "fit": "1 cell of GeAsSe(001) on 2 of Ga₂O₃(01-12), with [100] along [01-1-1], in 53.0 Å² and 148 atoms; the film is strained by +4.5% and −2.1% in the plane and −0.8% along its normal", "values": {"valence_offset_eV": 1.15, "conduction_offset_eV": -1.21, "work_of_separation_J_per_m2": 0.53, "shortest_distance_across_A": 2.74, "interface_dipole_eV": -0.94, "alignment": "straddling (type I), with the lower conduction edge in GeAsSe and the higher valence edge in GeAsSe"}, "standard_errors": {}, "definitions": {"valence_offset_eV": "The film's valence edge less the substrate's.", "conduction_offset_eV": "The film's conduction edge less the substrate's.", "work_of_separation_J_per_m2": "The energy to part the interface into two relaxed slabs, with the film still strained.", "shortest_distance_across_A": "The shortest distance between an atom of the substrate and one of the film.", "interface_dipole_eV": "How far joining raises the film's levels against the substrate's, from where a common vacuum level puts them."}, "search": ["the learned potential PET-MAD, with D3's dispersion, relaxed 32 placings, and has a work of separation of 0.52 J/m² for this one", "Ga₂O₃ ends, before relaxing and in one cell of its face, in O₂, Ga₂ at 0.3 Å, O₂ at 1.1 Å, Ga₂ at 1.9 Å", "GeAsSe ends, before relaxing and in one cell of its face, in As₂Se₂, Ge₃ at 1.6 Å, Ge at 1.8 Å"], "other_endings": [], "bonding": "shortest distance across 2.74 Å (Se–Ga, the film's atom first); contacts within 1.17 times their covalent radii and 0.7 Å of both atoms' shortest: Se–Ga 3.8 per nm² at 2.74–2.79 Å", "structure": {"cell_A": [[0.0, 5.32, 0.0], [-9.971, 0.0, 0.0], [0.0, 0.0, 53.76]], "symbols": "O O Ga Ga O O Ga Ga O O O O Ga Ga O O Ga Ga O O O O Ga Ga O O Ga Ga O O O O Ga Ga O O Ga Ga O O O O Ga Ga O O Ga Ga O O O O Ga Ga O O Ga Ga O O O O Ga Ga O O Ga Ga O O O O Ga Ga O O Ga Ga O O O O Ga Ga O O Ga Ga O O O O Ga Ga O O Ga Ga O O Se Se As As Ge Ge Ge Ge As As Se Se Se Se As As Ge Ge Ge Ge As As Se Se Se Se As As Ge Ge Ge Ge As As Se Se Se Se As As Ge Ge Ge Ge As As Se Se", "substrate_atoms": 100, "positions_from_the_learned_potential_A": [[-4.25, 3.52, 6.99], [-3.22, 0.87, 6.99], [-2.67, 2.64, 7.42], [-9.79, 5.3, 7.42], [-0.96, 1.43, 7.98], [-1.53, 4.09, 7.98], [-0.04, 2.93, 8.79], [-2.45, 0.27, 8.79], [-3.27, 2.19, 9.22], [-4.2, 4.85, 9.22], [-1.72, 0.43, 10.58], [-0.77, 3.09, 10.58], [-9.97, 4.99, 10.95], [-2.49, 2.33, 10.95], [-3.47, 3.79, 11.71], [-4.01, 1.13, 11.71], [-2.49, 5.26, 12.47], [-0.0, 2.6, 12.47], [-0.76, 4.5, 12.81], [-1.74, 1.84, 12.81], [-4.23, 2.76, 14.23], [-3.25, 0.1, 14.23], [-2.49, 2.0, 14.57], [-0.0, 4.66, 14.57], [-0.98, 0.81, 15.34], [-1.51, 3.47, 15.34], [-0.0, 2.28, 16.1], [-2.49, 4.94, 16.1], [-3.25, 1.52, 16.44], [-4.23, 4.18, 16.44], [-1.74, 5.1, 17.87], [-0.76, 2.44, 17.87], [-0.0, 4.33, 18.2], [-2.49, 1.67, 18.2], [-3.48, 3.14, 18.94], [-4.0, 0.48, 18.94], [-2.49, 4.6, 19.71], [-9.97, 1.95, 19.72], [-0.76, 3.85, 20.09], [-1.73, 1.19, 20.08], [-4.21, 2.09, 21.44], [-3.28, 4.75, 21.44], [-2.46, 1.35, 21.85], [-0.02, 4.0, 21.87], [-0.97, 0.16, 22.67], [-1.54, 2.83, 22.67], [-9.83, 1.63, 23.29], [-2.63, 4.3, 23.24], [-3.22, 0.79, 23.64], [-4.26, 3.44, 23.67], [-9.24, 3.52, 6.99], [-8.21, 0.87, 6.99], [-7.65, 2.64, 7.42], [-4.81, 5.3, 7.42], [-5.94, 1.43, 7.98], [-6.52, 4.09, 7.98], [-5.03, 2.93, 8.79], [-7.43, 0.27, 8.79], [-8.26, 2.19, 9.22], [-9.19, 4.85, 9.22], [-6.71, 0.43, 10.58], [-5.75, 3.09, 10.58], [-4.98, 4.99, 10.95], [-7.48, 2.33, 10.95], [-8.46, 3.79, 11.71], [-8.99, 1.13, 11.71], [-7.48, 5.26, 12.47], [-4.99, 2.6, 12.47], [-5.74, 4.5, 12.81], [-6.72, 1.84, 12.81], [-9.21, 2.76, 14.23], [-8.23, 0.1, 14.23], [-7.48, 2.0, 14.57], [-4.99, 4.66, 14.57], [-5.97, 0.81, 15.34], [-6.5, 3.47, 15.34], [-4.99, 2.28, 16.1], [-7.48, 4.94, 16.1], [-8.23, 1.52, 16.44], [-9.21, 4.18, 16.44], [-6.72, 5.1, 17.87], [-5.74, 2.44, 17.87], [-4.99, 4.33, 18.2], [-7.48, 1.67, 18.2], [-8.46, 3.14, 18.95], [-8.99, 0.48, 18.94], [-7.48, 4.61, 19.72], [-4.99, 1.95, 19.71], [-5.75, 3.85, 20.08], [-6.72, 1.19, 20.09], [-9.21, 2.08, 21.44], [-8.24, 4.75, 21.45], [-7.46, 1.34, 21.87], [-5.03, 4.01, 21.86], [-5.95, 0.17, 22.68], [-6.51, 2.83, 22.66], [-4.86, 1.66, 23.25], [-7.63, 4.31, 23.31], [-8.2, 0.79, 23.67], [-9.25, 3.44, 23.64], [-7.22, 0.96, 46.77], [-0.36, 4.35, 46.77], [-2.95, 1.76, 46.52], [-4.64, 3.55, 46.52], [-8.77, 5.32, 45.27], [-1.3, 2.92, 45.12], [-6.28, 2.39, 45.12], [-3.79, 5.32, 44.95], [-9.63, 1.76, 43.71], [-7.91, 3.55, 43.71], [-5.36, 0.94, 43.46], [-2.21, 4.38, 43.46], [-2.23, 1.71, 40.87], [-5.35, 3.58, 40.86], [-7.92, 0.89, 40.64], [-9.64, 4.42, 40.64], [-3.78, 2.65, 39.35], [-6.28, 5.05, 39.23], [-1.31, 0.25, 39.22], [-8.78, 2.65, 39.07], [-4.66, 0.9, 37.79], [-2.94, 4.42, 37.79], [-0.36, 1.69, 37.56], [-7.22, 3.62, 37.57], [-7.22, 0.95, 35.0], [-0.36, 4.34, 34.99], [-2.94, 1.74, 34.77], [-4.65, 3.54, 34.78], [-8.77, 5.31, 33.49], [-1.31, 2.9, 33.34], [-6.28, 2.39, 33.34], [-3.79, 5.3, 33.21], [-9.64, 1.75, 31.92], [-7.92, 3.53, 31.92], [-5.35, 0.92, 31.7], [-2.23, 4.37, 31.7], [-2.28, 1.67, 29.15], [-5.32, 3.63, 29.14], [-7.94, 0.9, 28.79], [-9.61, 4.41, 28.8], [-3.8, 2.63, 27.6], [-6.25, 5.06, 27.47], [-1.35, 0.24, 27.5], [-8.78, 2.66, 27.22], [-4.65, 0.87, 26.03], [-2.93, 4.39, 26.06], [-0.61, 1.87, 25.89], [-6.99, 3.44, 25.86]], "relaxed_positions_A": [[-4.25, 3.52, 6.99], [-3.22, 0.87, 6.99], [-2.67, 2.64, 7.42], [-9.79, 5.3, 7.42], [-0.96, 1.43, 7.98], [-1.53, 4.09, 7.98], [-0.04, 2.93, 8.79], [-2.45, 0.27, 8.79], [-3.27, 2.19, 9.22], [-4.2, 4.85, 9.22], [-1.72, 0.43, 10.58], [-0.77, 3.09, 10.58], [-9.97, 4.99, 10.95], [-2.49, 2.33, 10.95], [-3.47, 3.79, 11.71], [-4.01, 1.13, 11.71], [-2.49, 5.26, 12.47], [0.0, 2.6, 12.47], [-0.76, 4.5, 12.81], [-1.74, 1.84, 12.81], [-4.23, 2.76, 14.23], [-3.25, 0.1, 14.23], [-2.49, 2.0, 14.57], [0.0, 4.66, 14.57], [-0.98, 0.81, 15.34], [-1.51, 3.47, 15.34], [0.0, 2.28, 16.1], [-2.49, 4.94, 16.1], [-3.25, 1.52, 16.44], [-4.23, 4.18, 16.44], [-1.74, 5.1, 17.87], [-0.76, 2.44, 17.87], [0.0, 4.33, 18.2], [-2.49, 1.67, 18.2], [-3.47, 3.14, 18.94], [-4.0, 0.48, 18.94], [-2.49, 4.61, 19.71], [-9.97, 1.95, 19.71], [-0.76, 3.85, 20.08], [-1.73, 1.19, 20.08], [-4.21, 2.09, 21.43], [-3.28, 4.74, 21.43], [-2.45, 1.36, 21.85], [-0.02, 4.0, 21.86], [-0.97, 0.16, 22.66], [-1.53, 2.83, 22.66], [-9.83, 1.63, 23.28], [-2.62, 4.31, 23.22], [-3.22, 0.79, 23.62], [-4.24, 3.44, 23.66], [-9.24, 3.52, 6.99], [-8.21, 0.87, 6.99], [-7.65, 2.64, 7.42], [-4.81, 5.3, 7.42], [-5.94, 1.43, 7.98], [-6.52, 4.09, 7.98], [-5.03, 2.93, 8.79], [-7.43, 0.27, 8.79], [-8.26, 2.19, 9.22], [-9.19, 4.85, 9.22], [-6.71, 0.43, 10.58], [-5.75, 3.09, 10.58], [-4.98, 4.99, 10.95], [-7.48, 2.33, 10.95], [-8.46, 3.79, 11.71], [-8.99, 1.13, 11.71], [-7.48, 5.26, 12.47], [-4.99, 2.6, 12.47], [-5.74, 4.5, 12.81], [-6.72, 1.84, 12.81], [-9.21, 2.76, 14.23], [-8.23, 0.1, 14.23], [-7.48, 2.0, 14.57], [-4.99, 4.66, 14.57], [-5.97, 0.81, 15.34], [-6.5, 3.47, 15.34], [-4.99, 2.28, 16.1], [-7.48, 4.94, 16.1], [-8.23, 1.52, 16.44], [-9.21, 4.18, 16.44], [-6.72, 5.1, 17.87], [-5.74, 2.44, 17.87], [-4.99, 4.33, 18.2], [-7.48, 1.67, 18.2], [-8.46, 3.14, 18.95], [-8.99, 0.48, 18.95], [-7.48, 4.61, 19.71], [-4.99, 1.95, 19.71], [-5.75, 3.85, 20.08], [-6.71, 1.19, 20.09], [-9.21, 2.07, 21.44], [-8.24, 4.74, 21.44], [-7.46, 1.34, 21.87], [-5.03, 4.01, 21.85], [-5.95, 0.17, 22.68], [-6.5, 2.83, 22.66], [-4.85, 1.66, 23.23], [-7.62, 4.32, 23.3], [-8.2, 0.79, 23.66], [-9.24, 3.44, 23.63], [-7.22, 0.96, 46.77], [-0.36, 4.36, 46.76], [-2.95, 1.77, 46.52], [-4.64, 3.56, 46.52], [-8.78, 5.32, 45.27], [-1.31, 2.92, 45.11], [-6.28, 2.4, 45.11], [-3.79, 5.32, 44.95], [-9.64, 1.77, 43.71], [-7.92, 3.56, 43.71], [-5.37, 0.94, 43.45], [-2.21, 4.38, 43.45], [-2.24, 1.72, 40.86], [-5.35, 3.59, 40.86], [-7.93, 0.89, 40.64], [-9.64, 4.42, 40.64], [-3.79, 2.66, 39.35], [-6.28, 5.06, 39.23], [-1.31, 0.26, 39.21], [-8.78, 2.66, 39.07], [-4.67, 0.9, 37.79], [-2.94, 4.42, 37.78], [-0.37, 1.7, 37.56], [-7.22, 3.62, 37.57], [-7.22, 0.95, 34.99], [-0.36, 4.34, 34.98], [-2.94, 1.75, 34.76], [-4.66, 3.55, 34.77], [-8.78, 5.31, 33.48], [-1.31, 2.9, 33.33], [-6.28, 2.39, 33.34], [-3.8, 5.31, 33.2], [-9.64, 1.75, 31.91], [-7.93, 3.54, 31.92], [-5.36, 0.93, 31.7], [-2.23, 4.37, 31.69], [-2.26, 1.68, 29.18], [-5.34, 3.61, 29.17], [-7.96, 0.91, 28.81], [-9.6, 4.41, 28.82], [-3.8, 2.64, 27.65], [-6.25, 5.06, 27.51], [-1.35, 0.23, 27.52], [-8.79, 2.66, 27.22], [-4.64, 0.88, 26.08], [-2.95, 4.4, 26.09], [-0.62, 1.86, 25.9], [-6.99, 3.46, 25.87]], "largest_force_eV_per_A": 0.03}, "run_times": ["structure search with the learned potential PET-MAD and D3 (148 atoms): 379 s on 16 vCPUs (AMD EPYC).", "r²SCAN+rVV10 potentials and edges of a bulk crystal in our DFT code, 2 runs (10 to 24 atoms): 5 to 32 s each on 16 vCPUs (AMD EPYC, Intel Xeon).", "HSE06 band edges of a bulk crystal in our DFT code (10 atoms): 7 s on 16 vCPUs (AMD EPYC).", "HSE06 band edges of a bulk crystal in our DFT code (24 atoms): 33 s on 60 vCPUs (Intel Xeon).", "r²SCAN+rVV10 relaxation of a slab in our DFT code, 3 runs (48 to 148 atoms): 25 to 235 s each on 16 vCPUs (AMD EPYC).", "r²SCAN+rVV10 single point of a slab in our DFT code, 3 runs (48 to 148 atoms): 23 to 108 s each on 16 vCPUs (AMD EPYC)."]}